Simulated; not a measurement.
{"step": "CH2NH* → CH2N* + H*", "face": "C54-TiSi₂(131)", "method": "r²SCAN+rVV10 single points in two plane-wave PAW programs, our DFT code and VASP 6.6.1 (at 600 eV, mostly on its GW or hard potentials, with real-space projectors and from a rough start in RPBE), on a saddle and the minima on its two sides, as rev-vdW-DF2 made them from a learned potential's path. They share the slab of 72 atoms, the k-mesh and the smearing. Both values are without spin, so that they can be compared. rev-vdW-DF2 found no moment at the saddle, though r²SCAN may have a lower, magnetic state. The minima needn't be the lowest states of the reactants and products, and a star marks what is adsorbed. This tests the programs, and says nothing of the functional's own error.", "bonded": {"before": "C to 1 Si; N to 1 Ti", "top": "C to 1 Si; N to 1 Ti; H to 1 Si and 1 Ti", "after": "C to 1 Si; N to 1 Si and 1 Ti; H to 1 Si and 1 Ti"}, "top_above_the_minimum_before_it_eV": {"our DFT code": 1.243, "VASP": 1.236, "difference": "0.007 eV, 0.6% of their mean size"}, "top_above_the_minimum_after_it_eV": {"our DFT code": 0.532, "VASP": 0.53, "difference": "0.002 eV, 0.4% of their mean size"}, "run_times": ["r²SCAN+rVV10 single point on a slab in our DFT code, with a search for lower electronic states, 3 runs (77 atoms): 91 to 124 s each on 16 vCPUs (AMD EPYC, Intel Xeon)."]}